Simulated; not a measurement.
{"formula": "La4Zr3O12", "space_group": "P-1", "property": "band gap", "method": {"name": "HSE06, without phonons or spin–orbit coupling, but for the values that name the coupling", "program": "dft"}, "notes": ["HSE06's band edges were sought on its k-mesh, at points where the ground state's bands lie at or near their edges, and where its own levels pointed to a narrower gap. So a place that symmetry doesn't fix is usually taken from those bands, and is only rough.", "Coordinates of k are in the reciprocal axes of the conventional cell."], "caution": "The crystal's structure or ground state is in some doubt; see the notes after the results.", "structure": {"cell": {"a": 6.545, "b": 6.63, "c": 6.857, "alpha": 99.54, "beta": 97.06, "gamma": 100.71}, "sites": [["La", "2i", 0.2941, 0.136, 0.6012], ["La", "2i", 0.3801, 0.701, 0.8709], ["Zr", "1a", 0, 0, 0], ["Zr", "2i", 0.1546, 0.5958, 0.3372], ["O", "2i", 0.006, 0.3111, 0.1427], ["O", "2i", 0.0802, 0.8875, 0.2807], ["O", "2i", 0.1611, 0.4363, 0.5769], ["O", "2i", 0.3059, 0.0599, 0.9381], ["O", "2i", 0.3943, 0.8056, 0.5568], ["O", "2i", 0.4107, 0.5849, 0.1891]], "relaxed_in": "r²SCAN", "starting_structure": "a guess, made by putting other elements into another crystal's structure, and relaxing or resizing it with learned potentials"}, "values": {"band_gap_eV": 5.47, "gap_type": "indirect", "valence_top_at": "near k = (−0.37, 0.24, 0.5)", "conduction_bottom_at": "Γ", "least_direct_gap_eV": 5.57, "least_direct_gap_at": "near k = (0.43, −0.04, 0.02)", "band_gap_with_spin_orbit_eV": 5.47}, "ground_state": {"method": "r²SCAN", "program": "dft", "energy_above_hull_meV_per_atom": 41, "band_gap_eV": 4.37, "magnetic_order": "none"}, "notes_on_the_results": {"notes": ["Spin–orbit coupling doesn't change the gap in r²SCAN on this structure, and so is taken not to change HSE06's.", "The remaining notes are on the crystal's structure and ground state.", "Learned potentials relaxed some other structures of this formula and put them higher, and DFT didn't calculate them, so one may still be lower."], "on_the_method": {"known_error": "In our tests on crystals other than halides to which it gave 4 to 6 eV, HSE06 missed 14 measured band gaps by 0.4 eV on average, nearly always too narrow, and 28 edges of absorption by as much, either way."}}, "run_times": {"this_property": ["HSE06 single point with band energies (19 atoms, 3×3×3 k-mesh, bands at 5 k-points): 2.6 min on 16 vCPUs (Intel Xeon).", "r²SCAN+SOC single point with band energies (19 atoms, 36 k-points, with a search for the band edges): 14 min on 16 vCPUs (Intel Xeon).", "Together these used 4.3 vCPU-hours.", "Of these, the runs added for a study of the band edges with spin–orbit coupling used 3.6 vCPU-hours."]}}